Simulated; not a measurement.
{"formula": "LaMn2Al10", "space_group": "Cmcm", "property": "magnetic ground state among collinear orders", "method": {"name": "r²SCAN", "program": "dft", "known_error": "On metals of V to Ni other than oxides and halides in our tests, it told rightly whether a magnet has a net moment or is an antiferromagnet in 82 of 96, made strong magnets' net moments 14% too large on average, and gave moments to 13 of 22 that have no magnetic order. Its competing phases and elements may have used any of our builds. Put on one zero, their energies agreed within 0.13 meV per atom in nine of ten, but about one magnetic run in fifty ended in another state."}, "notes": ["The moments are spins alone, and a site's is that within a sphere whose radius is about 0.4 of its atom's shortest bond.", "A label such as Al1 counts that element's sites, in the structure's order.", "Plain r²SCAN's moments in the antiferromagnetic metals that we tested were about right where the measured ones are large, but 1 to 2 μB too high where those are about 2 μB or less. Plain r²SCAN also gives moments, small or large, to many metals that have no magnetic order."], "caution": "Some of these results are doubtful; see the notes after them.", "values": {"magnetic_order": "antiferromagnetic", "kind_of_order_is_decided_in_this_method": true, "net_moment_μB_per_formula_unit": 0.0, "site_moments_μB": {"Mn": [2.64, -2.64], "Al1": [0.05, -0.05]}, "list_of_orders": [{"order": "the ground state's order (spins opposed in all of the Mn–Mn pairs at 4.53 Å and all at 4.57 Å)", "energy_meV_per_magnetic_atom": -71}, {"order": "spins opposed in all of the Mn–Mn pairs at 4.53 Å and half at 4.57 Å", "energy_meV_per_magnetic_atom": -61}, {"order": "spins opposed in all of the Mn–Mn pairs at 4.53 Å and none at 4.57 Å", "energy_meV_per_magnetic_atom": -29}, {"order": "spins opposed in none of the Mn–Mn pairs at 4.53 Å and half at 4.57 Å", "energy_meV_per_magnetic_atom": -26}, {"order": "parallel spins (2.1 μB on Mn)", "energy_meV_per_magnetic_atom": 0}]}, "structure": {"cell": {"a": 9.107, "b": 10.352, "c": 9.2}, "sites": [["La", "4c", 0, 0.1197, 0.25], ["Mn", "8d", 0.25, 0.25, 0], ["Al", "8e", 0.231, 0, 0], ["Al", "8f", 0, 0.1633, 0.6003], ["Al", "8f", 0, 0.3785, 0.0475], ["Al", "8g", 0.1495, 0.6274, 0.25], ["Al", "8g", 0.2333, 0.3643, 0.25]], "relaxed_in": "r²SCAN", "starting_structure": "a guess, made by putting other elements into another crystal's structure, and relaxing or resizing it with learned potentials"}, "ground_state": {"method": "r²SCAN", "program": "dft", "energy_above_hull_meV_per_atom": 0}, "notes_on_the_results": {"notes": ["By their coarse meshes of k-points, the list's energies can be several meV off.", "Spins are opposed in all of the Mn–Mn pairs at 4.55 Å and in all at 4.60 Å. The spins form alternating (101) layers, 3.2 Å apart.", "This is the lowest state found from 20 collinear starts. The list's distances and energies, per Mn, are from rougher runs with fewer k-points, on the structure relaxed from parallel spins. With the two compared states relaxed and with the full k-points, this state lies 84 meV per Mn below parallel spins. The list leaves out further states, from −22 up."]}}